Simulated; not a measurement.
{"formula": "BaNb2O4", "space_group": "Pbcm", "property": "Seebeck coefficient against doping and temperature", "of": {"carriers": "holes"}, "method": {"name": "Boltzmann equation at a constant relaxation time, on HSE06's bands with spin–orbit coupling, as our own script fitted them to its levels and r²SCAN's", "program": "The DFT code and BoltzTraP2 26.3.1", "known_error": "In our tests on 16 doped crystals with gaps under 1 eV in r²SCAN, it missed 66 measured coefficients by 20 μV/K in the median, and nine in ten by under 70."}, "notes": ["BoltzTraP2 interpolated the bands from 249 k-points that symmetry leaves distinct, and misses further points near the edges by about 3 meV.", "Each mass is that of one parabolic band with as many holes and the same conductivity or Seebeck coefficient.", "The values without an axis are for grains of all orientations side by side.", "While one sign of carrier conducts, the coefficient depends on how the relaxation time changes with energy, and not on its length. The second set of values has scattering in proportion to the density of states, which in doped crystals missed measurements by more, nearly always falling short, and sometimes had the wrong sign.", "The highest power factor is sought among the dopings of 10¹⁷ to 10²¹ per cm³ that give the coefficient the carriers' own sign, and leave the Fermi level within 0.5 eV of the gap.", "Doping only moves the Fermi level in the static crystal's bands, which is crude at 10²¹ per cm³. Phonon drag and polarons are left out, and whether the crystal can be so doped or so heated isn't calculated."], "caution": "Some of these results are doubtful; see the notes after them.", "structure": {"cell": {"a": 5.12, "b": 13.248, "c": 5.907}, "sites": [["Ba", "4d", 0.2085, 0.0038, 0.25], ["Nb", "4c", 0.3481, 0.25, 0], ["Nb", "4d", 0.1533, 0.748, 0.25], ["O", "4d", 0.4815, 0.6519, 0.25], ["O", "4d", 0.4882, 0.8451, 0.25], ["O", "8e", 0.0127, 0.1513, 0.5045]], "relaxed_in": "r²SCAN", "starting_structure": "a guess, made by putting other elements into another crystal's structure, and relaxing or resizing it with learned potentials"}, "values": {"net_doping_per_cm3": [1e+18, 1e+19, 1e+20, 1e+21], "seebeck_coefficient_microvolt_per_K": {"300 K": [423, 232, 81, 22], "600 K": [517, 321, 144, 48], "900 K": [576, 379, 194, 76]}, "seebeck_coefficient_with_scattering_by_density_of_states_microvolt_per_K": {"300 K": [369, 182, 47, -12], "600 K": [458, 263, 90, -3], "900 K": [510, 313, 128, 7]}, "seebeck_coefficient_by_axis_microvolt_per_K": {"a": {"300 K": [424, 232, 82, 28], "600 K": [520, 324, 149, 59], "900 K": [583, 387, 203, 90]}, "b": {"300 K": [421, 229, 77, -12], "600 K": [506, 310, 127, -13], "900 K": [552, 354, 164, -7]}, "c": {"300 K": [424, 233, 82, 28], "600 K": [521, 325, 150, 56], "900 K": [584, 388, 204, 84]}}, "conductivity_over_relaxation_time_1e18_per_ohm_m_s": {"300 K": [0.046, 0.46, 4.2, 26], "600 K": [0.042, 0.42, 3.9, 25], "900 K": [0.038, 0.38, 3.5, 23]}, "conductivity_over_relaxation_time_by_axis_1e18_per_ohm_m_s": {"a": {"300 K": [0.052, 0.52, 4.8, 33], "600 K": [0.048, 0.48, 4.5, 33], "900 K": [0.045, 0.44, 4.2, 32]}, "b": {"300 K": [0.039, 0.38, 3.4, 12], "600 K": [0.034, 0.34, 3.0, 10], "900 K": [0.028, 0.28, 2.5, 8.9]}, "c": {"300 K": [0.048, 0.47, 4.4, 32], "600 K": [0.044, 0.44, 4.2, 31], "900 K": [0.041, 0.41, 3.9, 30]}}, "undoped_seebeck_coefficient_microvolt_per_K": {"900 K": 277}, "undoped_seebeck_coefficient_with_scattering_by_density_of_states_microvolt_per_K": {"900 K": 753}, "undoped_seebeck_coefficient_by_axis_microvolt_per_K": {"a": {"900 K": 264}, "b": {"900 K": 302}, "c": {"900 K": 274}}, "undoped_conductivity_over_relaxation_time_1e18_per_ohm_m_s": {"900 K": 0.0011}, "undoped_conductivity_over_relaxation_time_by_axis_1e18_per_ohm_m_s": {"a": {"900 K": 0.0013}, "b": {"900 K": 0.00081}, "c": {"900 K": 0.0012}}, "undoped_carriers_of_each_sign_per_cm3": {"900 K": 2e+16}, "fermi_level_below_the_valence_band_top_eV": {"300 K": [-0.06, 0.0, 0.12, 0.44], "600 K": [-0.18, -0.06, 0.1, 0.43], "900 K": [-0.33, -0.15, 0.06, 0.41]}, "conductivity_mass_in_electron_masses": {"300 K": [0.61, 0.61, 0.67, 1.1], "600 K": [0.67, 0.67, 0.72, 1.1], "900 K": [0.74, 0.75, 0.8, 1.2]}, "seebeck_mass_in_electron_masses": {"300 K": [0.58, 0.58, 0.6, 0.73], "600 K": [0.6, 0.6, 0.62, 0.81], "900 K": [0.63, 0.63, 0.66, 0.87]}, "highest_power_factor_over_relaxation_time_1e10_W_per_m_K2_s": {"300 K": 3.1, "600 K": 8.0, "900 K": 15}, "doping_at_that_power_factor_per_cm3": {"300 K": 4e+19, "600 K": 1e+20, "900 K": 3e+20}, "seebeck_coefficient_at_that_power_factor_microvolt_per_K": {"300 K": 129, "600 K": 141, "900 K": 130}, "gap_of_these_bands_eV": 1.46}, "ground_state": {"method": "r²SCAN", "program": "dft", "energy_above_hull_meV_per_atom": 44, "magnetic_order": "none"}, "notes_on_the_results": {"notes": ["The bands are r²SCAN's, corrected by a fit to HSE06's own levels at 48 k-points. Near the edges the fit misses a point that is left out of it by about 8 meV, on average.", "The bands have a gap of 1.46 eV, against a gap of 0.96 eV in r²SCAN with spin–orbit coupling.", "Within 0.3 eV of their top, the valence bands have maxima at Γ (one valley). Near the conduction band's bottom the fit misses one of HSE06's own levels by 26 meV.", "The undoped values hang on the gap, and the coefficient above all on the assumption that electrons and holes have the same relaxation time. At 900 K they hold only for a perfect crystal, since a real one's defects can outnumber so few carriers. At 900 K the coefficient can be tens of μV/K off, since the sums count no state over 18 kT from the Fermi level. At 300 and 600 K the gap is too wide for the sums to give them.", "The remaining notes are on the crystal's structure and ground state.", "At its size, the gap in r²SCAN is typically 20 to 40% too narrow, by our tests, and can be under half the real one."]}, "run_times": {"this_property": ["r²SCAN+SOC single point with band energies, 8 runs (28 atoms, 48 k-points): from 32 s (bands at 6 k-points) to 1.7 min (bands at 27 k-points) on 16 vCPUs, summing to 9.8 min.", "Gaussian-process model of a hybrid's correction to the bands, 4 runs: 1 to 3 s each on 4 vCPUs (AMD EPYC), summing to 8 s.", "HSE06+SOC single point with band energies, 7 runs (28 atoms, 12 k-points, bands at 6 k-points, light settings): 2.1 to 3.3 min each on 32 vCPUs (Intel Xeon), summing to 18 min.", "BoltzTraP2, band interpolation and Boltzmann transport (28 atoms, 18 bands, 249 irreducible k-points): 5 s on 4 vCPUs (AMD EPYC).", "BoltzTraP2, band interpolation and search for valleys (28 atoms, 18 bands, 249 irreducible k-points): 3 s on 4 vCPUs (AMD EPYC).", "Together these used 12 vCPU-hours."]}}